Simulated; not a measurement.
{"material": "Pm-3m TaIr₃(100) on I2₁3 Hg₃S₂Cl₂(100)", "family": "metals on semiconductors and insulators", "design": {"substrate": "Hg3S2Cl2", "film": "TaIr3", "fit": 1}, "method": "One abrupt interface between two stoichiometric slabs in vacuum, at 0 K, with the film strained to the substrate. Indices are on the axes of each space group's standard setting. Each crystal was relaxed beforehand in r²SCAN+rVV10 in VASP. The learned potential PET-MAD ranked its faces and endings, and with D3 chose the arrangement, and but for magnetic metals and some other magnets set the film's thinning and inner displacements and each slab's far face, which DFT holds as they are. r²SCAN+rVV10 in our DFT code (PAW, 480 eV, dipole correction) relaxed up to 6 Å on each side of the interface, and the same atoms of each slab alone, for up to three pairs of endings. The values are those of the pair with the highest work of separation less the cost of its two cuts, which is the potential's less what the bare slabs gain in DFT. Band edges are those of the unstrained bulk crystals in HSE06, plus any spin–orbit shift from r²SCAN in VASP, lined up by the atoms' potentials in each slab's middle, and followed to the interface along any field there.", "check_against_measurements": {"summary": "The barriers were compared with published measurements on 249 pairs, whatever face was measured and with a pair's two barriers related by its measured gap, and were 0.45 eV off for electrons and 0.53 for holes (root mean square), with the largest misses on wide gaps. Their differences between two substrates under one metal beat predicting none, though for electrons only narrowly without the gaps of over 5 eV, but those between two metals on one substrate didn't: they were 0.44 eV off against 0.38, though 70% of those measured at 0.2 eV or more had the right sign. The works were compared with those of 62 pairs, mostly from liquid drops on ceramics or glass and then raised by 28% (the median by which the solid metals' calculated surface energies exceed their liquids' measured surface tensions), and were 0.76 J/m² too high on average, most of all on nitrides, SiC and diamond, and their differences were worse than predicting none (1.04 against 0.54 J/m²). The dipole is unchecked. Where two metals' barriers were calculated to differ by 0.65 eV or more, the measured difference was typically a third of that, so a ranking of metals is the calculation's, and may not hold in real contacts. The 25 electron barriers that were calculated at 0.6 eV or less, with 1.5 eV or more for holes, were 0.5 eV too low on average. About a fifth of the library was added after this comparison: most of its magnets, ordered alloys and semimetals, every crystal of over 24 atoms, and those with Pr, Nd or a noble gas. Eleven electron barriers with those metals, seven of them Cr's, were then 0.77 eV off, or 0.43 without Cr on BN, which was 2.2 eV too low. Three more were stopped unfinished.", "properties": {"electron barrier": {"bar": "missed, with an error in a change of substrate of 0.63 eV, against a bar of 0.40 and 1.31 for predicting no change", "least_change_taken_as_resolved": "0.65 eV"}, "hole barrier": {"bar": "missed, with an error in a change of substrate of 0.80 eV, against a bar of 0.40 and 1.71 for predicting no change", "least_change_taken_as_resolved": "0.8 eV"}}, "failed": {"a barrier's change between two metals on one substrate": "an error of 0.44 eV, against a bar of 0.40 and 0.38 for predicting no change", "work of separation": "an error in a change of 1.04 J/m², against a bar of 0.45 and 0.54 for predicting no change"}}, "known_limit": "Against measurements of liquid metals on crystals with a gap, this method's works of separation did worse than predicting no change. They are those of ideal, clean faces, and can be many times the measured ones, above all on diamond, SiC and nitrides.", "warnings": ["Nothing tests how far the two crystals would react in time, or whether this interface could be grown. Other faces, endings or oxygen contents can give very different values."], "caution": "Some of these results are doubtful; see the notes after them.", "substrate": {"formula": "Hg3S2Cl2", "space_group": "I2_13", "lattice_lengths_A": [8.973, 8.973, 8.973], "face": "(100)", "cells_in_the_ending": 1, "outer_planes_before_relaxing": "Hg, Hg₂S₂ at 0.4 Å, S₂ at 0.6 Å, Hg at 1.0 Å", "on_the_relaxed_bare_face": "each element's outermost atom lies at a depth of 0.0 Å for S, 0.0 Å for Hg and 2.2 Å for Cl", "hse06_gap_eV": 3.08, "r2scan_rvv10_gap_without_spin_orbit_coupling_eV": 2.38, "spin_orbit_coupling_included": true, "bare_ionisation_energy_eV": 6.86, "bare_electron_affinity_eV": 3.78}, "film": {"formula": "TaIr3", "space_group": "Pm-3m", "lattice_lengths_A": [3.886, 3.886, 3.886], "face": "(100)", "cells_in_the_ending": 1, "outer_planes_before_relaxing": "TaIr, Ir₂ at 1.9 Å", "on_the_relaxed_bare_face": "each element's outermost atom lies at a depth of 0.0 Å for Ir and 0.1 Å for Ta", "note": "The lattice lengths are the unstrained crystal's, and the bare levels the strained film's.", "bare_work_function_eV": 5.04}, "fit": "5 cells of TaIr₃(100) on 1 of Hg₃S₂Cl₂(100), with [02-1] along [001], in 80.5 Å² and 130 atoms; the film is strained by +3.3% and +3.3% in the plane and −2.1% along its normal", "values": {"electron_barrier_eV": 1.15, "hole_barrier_eV": 1.92, "work_of_separation_J_per_m2": 3.38, "shortest_distance_across_A": 2.35, "interface_dipole_eV": 0.11}, "standard_errors": {}, "definitions": {"electron_barrier_eV": "The substrate's conduction edge less the Fermi level.", "hole_barrier_eV": "The Fermi level less the substrate's valence edge.", "work_of_separation_J_per_m2": "The energy to part the interface into two relaxed slabs, with the film still strained.", "shortest_distance_across_A": "The shortest distance between an atom of the substrate and one of the film.", "interface_dipole_eV": "How far joining raises the film's levels against the substrate's, from where a common vacuum level puts them."}, "search": ["the learned potential PET-MAD, with D3's dispersion, relaxed 64 placings of 4 pairs of endings, and has a work of separation of 3.35 J/m² for this one", "Hg₃S₂Cl₂ ends, before relaxing and in one cell of its face, in Hg, Hg₂S₂ at 0.4 Å, S₂ at 0.6 Å, Hg at 1.0 Å", "TaIr₃ ends, before relaxing and in one cell of its face, in TaIr, Ir₂ at 1.9 Å"], "other_endings": ["in the same DFT with TaIr₃ ending in Ir₂, TaIr at 1.9 Å, which ranks 0.47 J/m² behind: electron barrier 0.84 eV, hole barrier 2.23 eV, dipole +0.45 eV and work of separation 2.94 J/m², with a bare work function of 5.08 eV for TaIr₃ and Ir–S nearest across (its joined cell's furthest atom, of S, moved 1.82 Å; less sure, for a rearranged joined cell and the start of a reaction or of mixing)", "in the same DFT with Hg₃S₂Cl₂ ending in Hg₂Cl₄, Hg at 1.9 Å, Hg₂S₂ at 2.3 Å, S₂ at 2.5 Å, which ranks 1.22 J/m² behind: electron barrier 0.14 eV, hole barrier 2.94 eV, dipole +0.26 eV and work of separation 2.16 J/m², with a bare ionisation energy of 7.72 eV for Hg₃S₂Cl₂ and Ir–Cl nearest across (its joined cell's furthest atom, of Cl, moved 1.26 Å; less sure, for charge in r²SCAN's own bands, a rearranged joined cell, a rearranged bare slab and the start of a reaction or of mixing)"], "bonding": "shortest distance across 2.35 Å (Ir–S, the film's atom first); contacts within 1.17 times their covalent radii and 0.7 Å of both atoms' shortest: Ir–S 9.9 per nm² at 2.35–2.61 Å, Ta–S 9.9 per nm² at 2.42–2.80 Å, Ir–Hg 5.0 per nm² at 2.67–2.88 Å, Ta–Hg 5.0 per nm² at 2.87–3.13 Å", "structure": {"cell_A": [[8.973, 0.0, 0.0], [0.0, 8.973, 0.0], [0.0, 0.0, 46.08]], "symbols": "Cl Cl Hg Hg Cl Cl Hg S S Hg Hg S S Hg Cl Cl Hg Hg Cl Cl Hg S S Hg Hg S S Hg Cl Cl Hg Hg Cl Cl Hg S S Hg Hg S S Hg Cl Cl Hg Hg Cl Cl Hg S S Hg Hg S S Hg Cl Cl Hg Hg Cl Cl Hg S S Hg Hg S S Hg Ir Ir Ta Ir Ir Ir Ta Ir Ir Ir Ta Ir Ir Ir Ta Ir Ir Ir Ta Ir Ir Ir Ta Ir Ir Ir Ta Ir Ir Ir Ta Ir Ir Ir Ta Ir Ir Ir Ta Ir Ir Ir Ta Ir Ir Ir Ta Ir Ir Ir Ta Ir Ir Ir Ta Ir Ir Ir Ta Ir", "substrate_atoms": 70, "positions_from_the_learned_potential_A": [[2.18, 2.17, 6.81], [2.66, 6.21, 7.02], [0.35, 6.1, 7.61], [3.85, 3.18, 8.12], [7.03, 6.64, 7.18], [6.43, 2.48, 7.49], [6.71, 0.14, 8.9], [4.3, 0.09, 9.29], [0.14, 8.86, 9.25], [4.12, 6.69, 9.56], [0.51, 2.28, 9.31], [4.5, 4.39, 10.08], [0.29, 4.6, 9.77], [6.9, 4.44, 9.95], [6.64, 6.92, 11.6], [6.87, 2.02, 11.57], [4.47, 0.48, 11.7], [8.97, 8.52, 11.68], [2.14, 2.14, 11.8], [2.35, 6.84, 11.8], [2.24, 4.49, 13.45], [8.81, 4.65, 13.77], [4.65, 4.33, 13.77], [8.49, 2.24, 13.93], [4.97, 6.73, 13.93], [8.81, 8.81, 14.09], [4.65, 0.16, 14.09], [2.24, 0.0, 14.42], [2.14, 2.35, 16.07], [2.35, 6.62, 16.07], [0.0, 4.97, 16.18], [4.49, 4.0, 16.18], [6.62, 6.62, 16.28], [6.84, 2.35, 16.28], [6.73, 0.0, 17.94], [4.33, 0.16, 18.26], [0.16, 8.81, 18.26], [4.0, 6.73, 18.42], [0.48, 2.24, 18.42], [4.33, 4.33, 18.58], [0.16, 4.65, 18.58], [6.73, 4.49, 18.9], [6.62, 6.84, 20.56], [6.84, 2.14, 20.56], [4.49, 0.48, 20.66], [0.0, 8.49, 20.66], [2.14, 2.14, 20.77], [2.35, 6.84, 20.77], [2.24, 4.49, 22.42], [8.81, 4.65, 22.75], [4.65, 4.33, 22.75], [8.49, 2.24, 22.91], [4.97, 6.73, 22.91], [8.79, 8.83, 23.06], [4.62, 0.13, 23.07], [2.22, 8.84, 23.39], [2.32, 2.22, 25.19], [2.22, 6.62, 25.13], [8.92, 5.02, 25.29], [4.56, 4.45, 25.27], [6.78, 7.22, 25.5], [7.62, 1.75, 25.94], [7.24, 8.67, 27.55], [3.98, 8.07, 28.39], [0.92, 7.21, 28.42], [5.48, 5.42, 27.54], [1.55, 1.52, 27.45], [5.48, 2.46, 28.44], [2.28, 4.38, 28.41], [8.22, 3.92, 27.61], [4.69, 5.32, 39.27], [2.01, 4.42, 39.27], [3.8, 3.52, 37.57], [2.9, 6.22, 37.51], [4.69, 5.32, 35.57], [2.0, 4.42, 35.57], [3.79, 3.53, 33.75], [2.91, 6.2, 33.69], [4.67, 5.34, 31.69], [1.95, 4.47, 31.74], [3.84, 3.48, 30.03], [2.8, 6.3, 29.84], [6.49, 8.91, 39.27], [3.8, 8.01, 39.27], [5.59, 7.11, 37.57], [4.69, 0.84, 37.51], [6.49, 8.91, 35.57], [3.79, 8.01, 35.57], [5.58, 7.11, 33.76], [4.68, 0.83, 33.69], [6.49, 8.9, 31.76], [3.77, 8.0, 31.74], [5.65, 7.13, 29.95], [4.68, 0.82, 29.98], [1.1, 7.11, 39.27], [7.39, 6.22, 39.27], [0.21, 5.32, 37.57], [8.28, 8.01, 37.51], [1.1, 7.11, 35.57], [7.38, 6.22, 35.57], [0.2, 5.32, 33.75], [8.28, 8.01, 33.67], [1.09, 7.13, 31.76], [7.4, 6.16, 31.73], [0.2, 5.32, 29.93], [8.26, 8.01, 29.91], [2.9, 1.73, 39.27], [0.21, 0.83, 39.27], [2.0, 8.91, 37.57], [1.1, 2.63, 37.51], [2.9, 1.73, 35.57], [0.2, 0.83, 35.57], [2.0, 8.9, 33.76], [1.11, 2.63, 33.68], [2.9, 1.76, 31.76], [0.24, 0.85, 31.73], [2.01, 8.93, 29.9], [1.1, 2.7, 29.83], [8.28, 3.53, 39.27], [5.59, 2.63, 39.27], [7.39, 1.73, 37.57], [6.49, 4.42, 37.51], [8.28, 3.52, 35.57], [5.59, 2.63, 35.57], [7.39, 1.73, 33.76], [6.49, 4.43, 33.68], [8.27, 3.48, 31.73], [5.66, 2.58, 31.79], [7.39, 1.69, 29.94], [6.47, 4.34, 29.86]], "relaxed_positions_A": [[2.18, 2.17, 6.81], [2.66, 6.21, 7.02], [0.35, 6.1, 7.61], [3.85, 3.18, 8.12], [7.03, 6.64, 7.18], [6.43, 2.48, 7.49], [6.71, 0.14, 8.9], [4.3, 0.09, 9.29], [0.14, 8.86, 9.25], [4.12, 6.69, 9.56], [0.51, 2.28, 9.31], [4.5, 4.39, 10.08], [0.29, 4.6, 9.77], [6.9, 4.44, 9.95], [6.64, 6.92, 11.6], [6.87, 2.02, 11.57], [4.47, 0.48, 11.7], [8.97, 8.52, 11.68], [2.14, 2.14, 11.8], [2.35, 6.84, 11.8], [2.24, 4.49, 13.45], [8.81, 4.65, 13.77], [4.65, 4.33, 13.77], [8.49, 2.24, 13.93], [4.97, 6.73, 13.93], [8.81, 8.81, 14.09], [4.65, 0.16, 14.09], [2.24, 0.0, 14.42], [2.14, 2.35, 16.07], [2.35, 6.62, 16.07], [0.0, 4.97, 16.18], [4.49, 4.0, 16.18], [6.62, 6.62, 16.28], [6.84, 2.35, 16.28], [6.73, 0.0, 17.94], [4.33, 0.16, 18.26], [0.16, 8.81, 18.26], [4.0, 6.73, 18.42], [0.48, 2.24, 18.42], [4.33, 4.33, 18.58], [0.16, 4.65, 18.58], [6.73, 4.49, 18.9], [6.62, 6.84, 20.56], [6.84, 2.14, 20.56], [4.49, 0.48, 20.66], [0.0, 8.49, 20.66], [2.14, 2.14, 20.77], [2.35, 6.84, 20.77], [2.24, 4.49, 22.42], [8.81, 4.65, 22.75], [4.65, 4.33, 22.75], [8.49, 2.24, 22.91], [4.97, 6.73, 22.91], [8.79, 8.83, 23.05], [4.62, 0.14, 23.07], [2.22, 8.86, 23.37], [2.37, 2.2, 25.22], [2.23, 6.65, 25.12], [8.96, 5.03, 25.29], [4.55, 4.46, 25.28], [6.79, 7.24, 25.47], [7.73, 1.7, 25.99], [7.17, 8.62, 27.57], [4.01, 8.07, 28.38], [0.92, 7.23, 28.42], [5.45, 5.42, 27.53], [1.55, 1.47, 27.45], [5.48, 2.46, 28.44], [2.3, 4.35, 28.39], [8.2, 3.96, 27.6], [4.68, 5.31, 39.25], [1.99, 4.42, 39.25], [3.78, 3.52, 37.55], [2.88, 6.21, 37.49], [4.68, 5.31, 35.55], [1.99, 4.41, 35.55], [3.78, 3.52, 33.73], [2.89, 6.2, 33.66], [4.66, 5.36, 31.69], [1.95, 4.46, 31.74], [3.82, 3.47, 30.05], [2.77, 6.3, 29.83], [6.47, 8.9, 39.25], [3.79, 8.01, 39.25], [5.58, 7.1, 37.55], [4.68, 0.83, 37.49], [6.47, 8.9, 35.55], [3.78, 8.0, 35.55], [5.57, 7.1, 33.74], [4.68, 0.82, 33.68], [6.5, 8.9, 31.75], [3.74, 8.0, 31.74], [5.66, 7.12, 29.96], [4.67, 0.81, 29.98], [1.09, 7.11, 39.25], [7.38, 6.21, 39.25], [0.2, 5.31, 37.55], [8.27, 8.01, 37.49], [1.09, 7.11, 35.55], [7.37, 6.21, 35.55], [0.19, 5.31, 33.73], [8.27, 8.0, 33.66], [1.07, 7.12, 31.76], [7.37, 6.15, 31.73], [0.17, 5.31, 29.95], [8.26, 7.99, 29.93], [2.89, 1.72, 39.25], [0.2, 0.83, 39.25], [1.99, 8.9, 37.55], [1.09, 2.62, 37.49], [2.89, 1.72, 35.55], [0.19, 0.82, 35.55], [1.98, 8.9, 33.74], [1.1, 2.63, 33.66], [2.88, 1.73, 31.78], [0.23, 0.86, 31.72], [1.99, 8.95, 29.93], [1.13, 2.68, 29.83], [8.27, 3.52, 39.25], [5.58, 2.62, 39.25], [7.37, 1.72, 37.55], [6.47, 4.42, 37.49], [8.27, 3.52, 35.55], [5.58, 2.62, 35.55], [7.39, 1.72, 33.74], [6.47, 4.41, 33.66], [8.26, 3.5, 31.72], [5.64, 2.58, 31.79], [7.38, 1.67, 29.95], [6.44, 4.34, 29.86]], "largest_force_eV_per_A": 0.025}, "notes_on_the_results": {"warnings": ["The joined cell has rearranged, moving an atom of S in Hg₃S₂Cl₂ by 2.4 Å, and another search could end elsewhere.", "The crystals have begun to react or mix, and the values include that. These atoms have lost at least half of their shortest bonds to their own crystal, and are bonded to the other: 2 Hg of Hg₃S₂Cl₂ (from S to Ir), 3 S of Hg₃S₂Cl₂ (from Hg to Ir), 1 S of Hg₃S₂Cl₂ (from Hg to Ta) and 1 Hg of Hg₃S₂Cl₂ (from S to Ta)."]}, "run_times": ["structure search with the learned potential PET-MAD and D3 (130 atoms): 511 s on 16 vCPUs (AMD EPYC).", "r²SCAN+rVV10 potentials and edges of a bulk crystal in our DFT code (14 atoms): 8 s on 16 vCPUs (AMD EPYC).", "HSE06 band edges of a bulk crystal in our DFT code (14 atoms): 32 s on 16 vCPUs (AMD EPYC).", "r²SCAN+rVV10 relaxation of a slab in our DFT code, 7 runs (60 to 130 atoms): 48 to 631 s each on 16 vCPUs (Intel Xeon).", "r²SCAN+rVV10 single point of a slab in our DFT code, 3 runs (130 atoms): 213 to 322 s each on 60 vCPUs (AMD EPYC, Intel Xeon).", "r²SCAN+rVV10 single point of a slab in our DFT code, 4 runs (60 to 70 atoms): 60 to 139 s each on 16 vCPUs (AMD EPYC, Intel Xeon)."]}